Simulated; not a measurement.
{"material": "I-42m Ag₂ZnSnS₄(001) on Cmc2₁ Ca₃Ti₂O₇(100)", "family": "junctions of semiconductors and insulators", "design": {"substrate": "Ca3Ti2O7", "film": "Ag2ZnSnS4", "fit": 1}, "method": "One abrupt interface between two stoichiometric slabs in vacuum, at 0 K, with the film strained to the substrate. Indices are on the axes of each space group's standard setting. Each crystal was relaxed beforehand in r²SCAN+rVV10 in VASP. The learned potential PET-MAD ranked its faces and endings, and with D3 chose the arrangement, and but for magnetic metals and some other magnets set the film's thinning and inner displacements and each slab's far face, which DFT holds as they are. r²SCAN+rVV10 in our DFT code (PAW, 480 eV, dipole correction) relaxed up to 6 Å on each side of the interface, and the same atoms of each slab alone, for up to three pairs of endings. The values are those of the pair with the highest work of separation less the cost of its two cuts, which is the potential's less what the bare slabs gain in DFT. Band edges are those of the unstrained bulk crystals in HSE06, plus any spin–orbit shift from r²SCAN in VASP, lined up by the atoms' potentials in each slab's middle, and followed to the interface along any field there.", "check_against_measurements": {"summary": "The valence offsets were compared with published measurements on 103 pairs, whatever face was measured, and the conduction offsets on 40, many of them derived from measured gaps. They were 0.91 and 0.93 eV off (root mean square). Half of the valence offsets were within 0.38 eV, but 19 missed by over 1 eV, and the worst by 3.9 eV. Sorted afterwards, those with a face that is said to be made neutral by a partly filled plane, or with a warning of a field, did no better than predicting no change, and those with a gap of over 6 eV were about 1.2 eV off. The work and the dipole are unchecked. About a fifth of the library was added after this comparison: most of its magnets, ordered alloys and semimetals, every crystal of over 24 atoms, and those with Pr, Nd or a noble gas.", "properties": {"valence offset": {"bar": "missed, with a mean error in a change of 0.92 eV, against a bar of 0.35 and 1.76 for predicting no change", "least_change_taken_as_resolved": "0.95 eV"}, "conduction offset": {"bar": "missed, with a mean error in a change of 0.70 eV, against a bar of 0.35 and 1.42 for predicting no change", "least_change_taken_as_resolved": "0.95 eV"}}}, "warnings": ["Nothing tests how far the two crystals would react in time, or whether this interface could be grown. Other faces, endings or oxygen contents can give very different values."], "caution": "Some of these results are doubtful; see the notes after them.", "substrate": {"formula": "Ca3Ti2O7", "space_group": "Cmc2_1", "lattice_lengths_A": [19.41, 5.4, 5.436], "face": "(100)", "cells_in_the_ending": 1, "outer_planes_before_relaxing": "Ca₂O₂, Ti₂O₂ at 1.8 Å, O₂ at 2.2 Å", "on_the_relaxed_bare_face": "each element's outermost atom lies at a depth of 0.0 Å for O, 0.2 Å for Ca and 1.9 Å for Ti", "hse06_gap_eV": 4.03, "r2scan_rvv10_gap_without_spin_orbit_coupling_eV": 2.87, "spin_orbit_coupling_included": false, "bare_ionisation_energy_eV": 5.39, "bare_electron_affinity_eV": 1.35}, "film": {"formula": "Ag2ZnSnS4", "space_group": "I-42m", "lattice_lengths_A": [5.451, 5.451, 12.152], "face": "(001)", "cells_in_the_ending": 1, "outer_planes_before_relaxing": "Ag, S₂ at 1.6 Å (the cut goes through a plane of Ag₂, and leaves it partly filled, with Ag)", "on_the_relaxed_bare_face": "each element's outermost atom lies at a depth of 0.0 Å for Ag, 0.4 Å for S, 1.8 Å for Zn and 1.9 Å for Sn", "note": "The lattice lengths are the unstrained crystal's, and the bare levels the strained film's.", "hse06_gap_eV": 1.32, "r2scan_rvv10_gap_without_spin_orbit_coupling_eV": 0.64, "spin_orbit_coupling_included": true, "bare_ionisation_energy_eV": 5.61, "bare_electron_affinity_eV": 4.28}, "fit": "1 cell of Ag₂ZnSnS₄(001) on 1 of Ca₃Ti₂O₇(100), with [100] along [010], in 29.4 Å² and 80 atoms; the film is strained by −0.3% and −0.9% in the plane and +0.7% along its normal", "values": {"valence_offset_eV": 1.15, "conduction_offset_eV": -1.56, "work_of_separation_J_per_m2": 0.84, "shortest_distance_across_A": 2.15, "interface_dipole_eV": 1.37, "alignment": "straddling (type I), with the lower conduction edge in Ag₂ZnSnS₄ and the higher valence edge in Ag₂ZnSnS₄"}, "standard_errors": {}, "definitions": {"valence_offset_eV": "The film's valence edge less the substrate's.", "conduction_offset_eV": "The film's conduction edge less the substrate's.", "work_of_separation_J_per_m2": "The energy to part the interface into two relaxed slabs, with the film still strained.", "shortest_distance_across_A": "The shortest distance between an atom of the substrate and one of the film.", "interface_dipole_eV": "How far joining raises the film's levels against the substrate's, from where a common vacuum level puts them."}, "search": ["the learned potential PET-MAD, with D3's dispersion, relaxed 32 placings, and has a work of separation of 0.93 J/m² for this one", "Ca₃Ti₂O₇ ends, before relaxing and in one cell of its face, in Ca₂O₂, Ti₂O₂ at 1.8 Å, O₂ at 2.2 Å", "Ag₂ZnSnS₄ ends, before relaxing and in one cell of its face, in Ag, S₂ at 1.6 Å (the cut goes through a plane of Ag₂, and leaves it partly filled, with Ag)"], "other_endings": [], "bonding": "shortest distance across 2.15 Å (Ag–O, the film's atom first); contacts within 1.17 times their covalent radii and 0.7 Å of both atoms' shortest: Ag–O 3.4 per nm² at 2.15 Å, S–Ca 6.8 per nm² at 3.04–3.06 Å", "structure": {"cell_A": [[5.4, 0.0, 0.0], [0.0, 5.436, 0.0], [0.0, 0.0, 56.0]], "symbols": "O O Ca Ca O O Ti Ti O O Ca Ca O O O O Ti Ti O O Ca Ca O O O O Ca Ca O O Ti Ti O O Ca Ca O O O O Ti Ti O O Ca Ca O O Ag S S Zn Sn S S Ag Ag S S Zn Sn S S Ag Ag S S Zn Sn S S Ag Ag S S Zn Sn S S Ag", "substrate_atoms": 48, "positions_from_the_learned_potential_A": [[1.7, 2.78, 7.12], [3.7, 0.07, 7.12], [1.46, 0.46, 7.33], [3.95, 3.18, 7.33], [0.25, 4.52, 8.74], [5.15, 1.8, 8.74], [1.35, 2.98, 8.97], [4.05, 0.26, 8.97], [2.46, 1.29, 9.27], [2.95, 4.01, 9.27], [4.04, 2.73, 10.93], [1.36, 0.01, 10.93], [4.43, 0.29, 10.92], [0.97, 3.01, 10.92], [2.91, 4.06, 12.54], [2.49, 1.34, 12.54], [4.05, 0.23, 12.84], [1.35, 2.95, 12.84], [5.19, 1.77, 13.08], [0.21, 4.49, 13.08], [4.01, 3.12, 14.55], [1.39, 0.41, 14.55], [3.71, 0.1, 14.74], [1.69, 2.82, 14.74], [4.39, 2.82, 16.78], [1.01, 0.1, 16.78], [4.09, 0.41, 16.97], [1.31, 3.12, 16.97], [2.91, 4.49, 18.45], [2.49, 1.77, 18.45], [4.05, 2.95, 18.68], [1.35, 0.23, 18.68], [5.19, 1.34, 18.98], [0.21, 4.06, 18.98], [1.34, 2.74, 20.61], [4.07, 5.43, 20.6], [1.74, 0.29, 20.61], [3.66, 3.01, 20.59], [0.23, 4.04, 22.25], [5.16, 1.29, 22.23], [1.36, 0.27, 22.51], [4.06, 2.97, 22.58], [2.43, 1.8, 22.79], [2.93, 4.52, 22.8], [1.27, 3.21, 24.27], [4.15, 0.43, 24.24], [0.98, 0.06, 24.42], [4.41, 2.77, 24.37], [5.18, 4.13, 48.88], [1.4, 0.28, 48.46], [3.58, 2.53, 48.46], [2.49, 4.12, 47.07], [5.19, 1.4, 47.0], [1.17, 2.82, 45.61], [3.81, 5.42, 45.61], [2.49, 1.4, 43.96], [5.19, 4.12, 43.96], [3.87, 2.72, 42.31], [1.1, 0.09, 42.3], [5.18, 1.4, 40.9], [2.48, 4.11, 40.9], [3.87, 0.07, 39.49], [1.09, 2.72, 39.49], [5.19, 4.12, 37.84], [2.49, 1.4, 37.84], [1.17, 0.0, 36.19], [3.8, 2.8, 36.18], [2.48, 4.11, 34.78], [5.18, 1.4, 34.78], [1.17, 2.78, 33.37], [3.79, 5.44, 33.37], [2.49, 1.4, 31.72], [5.19, 4.12, 31.72], [3.88, 2.7, 30.08], [1.11, 0.09, 30.04], [5.16, 1.4, 28.62], [2.5, 4.07, 28.68], [3.92, 5.41, 27.23], [0.93, 2.92, 27.25], [1.75, 0.8, 26.31]], "relaxed_positions_A": [[1.7, 2.78, 7.12], [3.7, 0.07, 7.12], [1.46, 0.46, 7.33], [3.95, 3.18, 7.33], [0.25, 4.52, 8.74], [5.15, 1.8, 8.74], [1.35, 2.98, 8.97], [4.05, 0.26, 8.97], [2.46, 1.29, 9.27], [2.95, 4.01, 9.27], [4.04, 2.73, 10.93], [1.36, 0.01, 10.93], [4.43, 0.29, 10.92], [0.97, 3.01, 10.92], [2.91, 4.06, 12.54], [2.49, 1.34, 12.54], [4.05, 0.23, 12.84], [1.35, 2.95, 12.84], [5.19, 1.77, 13.08], [0.21, 4.49, 13.08], [4.01, 3.12, 14.55], [1.39, 0.41, 14.55], [3.71, 0.1, 14.74], [1.69, 2.82, 14.74], [4.39, 2.82, 16.78], [1.01, 0.1, 16.78], [4.09, 0.41, 16.97], [1.31, 3.12, 16.97], [2.91, 4.49, 18.45], [2.49, 1.77, 18.45], [4.05, 2.95, 18.68], [1.35, 0.23, 18.68], [5.19, 1.34, 18.98], [0.21, 4.06, 18.98], [1.33, 2.73, 20.6], [4.08, 5.42, 20.6], [1.74, 0.29, 20.62], [3.66, 3.01, 20.6], [0.24, 4.03, 22.26], [5.16, 1.29, 22.23], [1.36, 0.26, 22.5], [4.05, 2.96, 22.57], [2.42, 1.81, 22.8], [2.94, 4.53, 22.8], [1.27, 3.21, 24.26], [4.15, 0.44, 24.24], [0.98, 0.06, 24.43], [4.41, 2.76, 24.38], [5.18, 4.15, 48.92], [1.4, 0.29, 48.49], [3.58, 2.55, 48.49], [2.49, 4.14, 47.1], [5.19, 1.42, 47.04], [1.17, 2.84, 45.64], [3.81, 5.43, 45.64], [2.48, 1.41, 43.99], [5.18, 4.13, 43.99], [3.87, 2.73, 42.34], [1.1, 0.1, 42.34], [5.17, 1.41, 40.93], [2.48, 4.13, 40.93], [3.87, 0.08, 39.52], [1.09, 2.73, 39.52], [5.18, 4.13, 37.87], [2.48, 1.41, 37.87], [1.17, 0.02, 36.22], [3.8, 2.82, 36.22], [2.47, 4.13, 34.81], [5.17, 1.41, 34.81], [1.17, 2.8, 33.4], [3.79, 5.45, 33.4], [2.48, 1.41, 31.75], [5.18, 4.13, 31.75], [3.88, 2.71, 30.12], [1.11, 0.09, 30.07], [5.17, 1.42, 28.65], [2.51, 4.09, 28.7], [3.93, 5.44, 27.26], [0.95, 2.92, 27.27], [1.73, 0.77, 26.32]], "largest_force_eV_per_A": 0.028}, "notes_on_the_results": {"known_limit": "Our DFT code often warns that a k-mesh, which is shifted off Γ, lacks the crystal's symmetry. For 107 bulk crystals with that warning, the HSE06 gaps were within 0.1 eV of VASP's. Its effect on the slabs is untested. ", "warnings": ["Ag₂ZnSnS₄'s bare levels, and so the dipole, are those of its partly filled plane, and may be far from a real surface's. So may the line-up, where the crystals hardly bond.", "The joined cell has rearranged, moving an atom of Ag in Ag₂ZnSnS₄ by 1.2 Å, and another search could end elsewhere."]}, "run_times": ["structure search with the learned potential PET-MAD and D3 (80 atoms): 199 s on 16 vCPUs (AMD EPYC).", "r²SCAN+rVV10 potentials and edges of a bulk crystal in our DFT code, 2 runs (8 to 24 atoms): 5 to 9 s each on 16 vCPUs (AMD EPYC).", "HSE06 band edges of a bulk crystal in our DFT code (24 atoms): 19 s on 60 vCPUs (AMD EPYC).", "HSE06 band edges of a bulk crystal in our DFT code (8 atoms): 12 s on 16 vCPUs (AMD EPYC).", "r²SCAN+rVV10 relaxation of a slab in our DFT code, 3 runs (32 to 80 atoms): 33 to 592 s each on 16 vCPUs (Intel Xeon).", "r²SCAN+rVV10 single point of a slab in our DFT code, 3 runs (32 to 80 atoms): 33 to 150 s each on 16 vCPUs (Intel Xeon)."]}